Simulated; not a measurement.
{"formula": "NaGd2RuO6", "space_group": "P2_1/c", "property": "effective masses", "method": {"name": "r²SCAN without spin–orbit coupling or phonons, as the bare bands' conductivity masses, averaged over each edge's carriers at 300 K", "program": "The DFT code and BoltzTraP2 26.3.1"}, "notes": ["A carrier's mass is the harmonic mean over directions.", "The distance to the next band is the least at one k-point, among the states within 0.1 eV of the edge.", "Spin–orbit coupling on its heavy atoms can change the masses markedly.", "The moments are held in their order, which a real crystal may have lost at 300 K. Another order, even of nearly the same energy, can halve or double a heavy mass.", "Values are capped at 50 mₑ. A heavier mass is only rough, and the interpolation's noise can make it far too light.", "The remaining notes are on the crystal's structure and ground state.", "r²SCAN can choose the wrong magnetic order, or give one to a crystal that really has none."], "caution": "Some of these results are doubtful; see the notes after them.", "structure": {"cell": {"a": 5.414, "b": 5.839, "c": 9.432, "beta": 123.83}, "sites": [["Na", "2a", 0, 0, 0], ["Gd", "4e", 0.2213, 0.0742, 0.745], ["Ru", "2d", 0.5, 0, 0.5], ["O", "4e", 0.1501, 0.1717, 0.4459], ["O", "4e", 0.2624, 0.7171, 0.4235], ["O", "4e", 0.402, 0.0588, 0.2703]], "relaxed_in": "r²SCAN", "starting_structure": "a guess, made by putting other elements into another crystal's structure, and relaxing or resizing it with learned potentials"}, "values": {"electron_mass_mₑ": 5.1, "electron_masses_by_direction_mₑ": {"along b": 3.1, "at 21° from the normal to the bc plane": 3.9, "along [10−1]": "over 50"}, "electron_density_of_states_mass_mₑ": 7.6, "effective_density_of_conduction_states_at_300_K_per_cm3": 5.3e+20, "distance_to_the_next_conduction_band_of_its_spin_eV": 0.0, "hole_mass_mₑ": 5.1, "hole_masses_by_direction_mₑ": {"along b": 3.0, "at 22° from the normal to the bc plane": 4.2, "at 3° from [10−1]": "over 50"}, "hole_density_of_states_mass_mₑ": 7.9, "effective_density_of_valence_states_at_300_K_per_cm3": 5.5e+20, "distance_to_the_next_valence_band_of_its_spin_eV": 0.0}, "ground_state": {"method": "r²SCAN", "program": "dft", "energy_above_hull_meV_per_atom": 0, "magnetic_order": "antiferromagnetic"}, "notes_on_the_results": {"notes": ["Electrons: 3.11 mₑ along b, 3.90 at 21° from the normal to the bc plane and 100 along [10−1], with a harmonic mean of 5.11. Their density-of-states mass, with all bands and valleys, is 7.64 mₑ. At the edge's own wavevector, the next band of its spin lies 0.03 eV higher. Among the states within 0.1 eV of the edge, that vertical distance falls to zero.", "Holes: 3.05 mₑ along b, 4.15 at 22° from the normal to the bc plane and 50 at 3° from [10−1], with a harmonic mean of 5.10. Their density-of-states mass, with all bands and valleys, is 7.87 mₑ. Two bands of one spin meet at the edge, to within 5 meV.", "The gap of these bands, 1.44 eV, is well under HSE06's, 2.75, so their edges may be other states than the real ones, or have other shapes.", "The magnetic cell is twice as large as the crystal's primitive cell. That folds the bands, so the next band can be the same one, brought from another wavevector.", "The remaining notes are on the crystal's structure and ground state.", "Without a U, the gap in r²SCAN of a compound with moments on an open d shell can be several times too narrow.", "The ground state leaves out spin–orbit coupling, which is strong on Ru, and can change or remove the moments, and with them the order and any gap."], "on_the_method": {"known_error": "We have no test on magnets or on bands as narrow as its electrons' and holes', whose masses depend strongly on the functional, and whose real carriers often hop as small polarons."}}, "run_times": {"this_property": ["r²SCAN single point with band energies, 8 runs (40 atoms, 80 k-points, spin-polarised): from 1.9 min (bands at 39 k-points) to 4.9 min (bands at 160 k-points) on 16 vCPUs (Intel Xeon), summing to 27 min.", "BoltzTraP2, band interpolation and Boltzmann transport (40 atoms, 24 bands, 469 irreducible k-points): 9 s on 4 vCPUs (AMD EPYC).", "Together these used 7.2 vCPU-hours."]}}